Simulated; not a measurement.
{"series": "Single impacts of Ar at 25 eV on α-quartz SiO₂(0001) with 9.7 geminal silanols per nm², after adding 5.6 HCl per nm², along the normal", "what_changes": "the aim", "about": "These values are gathered from the members' own records, and the series may have further members that aren't given here. A pair of members is compared in the methods that have both. The methods disagree on it if two put it in opposite orders, each by more than any stated margin, and it's otherwise too close to tell if one is within that margin. Signs are counted likewise. A percentage is null where the mean size is within the margin. Agreement between methods doesn't show that they're right.", "quantities": [{"quantity": "the share of its energy that the projectile takes away, in %", "methods_and_checks": ["Each value is from one trajectory of a neutral atom into a slab at rest, by Born–Oppenheimer dynamics in VASP in the functional that is named. It hasn't been checked against measurements. The periodic cells are small, which can change what leaves and the damage. Such cells were tested against much larger ones with Ar, on a learned potential. Where either cell lost an atom off its top, both lost as many in about 70%. The counts of broken bonds differed by 28% of their mean. Bonds are judged by distance."], "members": [{"member": "a point 0.1 Å from the highest Si atom", "note": "In r²SCAN: The Ar is reflected, and keeps 0.59 eV (2.4% of its energy). Nothing else leaves within 561 fs. No bond is left broken or new. Its own record lists a doubt.", "r²SCAN": 2.4}, {"member": "point 1 of an evenly scattered sequence", "note": "In r²SCAN: The Ar is reflected, and keeps 1.26 eV (5.0% of its energy). Knocked off the top: HCl (loose before the impact). Once relaxed, atoms of the slab that have moved by over 1 Å: 4 Cl and 9 H (the deepest began 0.4 Å beneath the host's top), of which 3 took a like atom's place (3 with no change of bonds, as when a group turns). The furthest move is 2.08 Å. Bonds between its remaining atoms that are broken: 1 Cl–H. New ones: 1 Cl–H (1.35 Å). Its own record lists a doubt.", "r²SCAN": 5.0}]}, {"quantity": "the projectile's greatest depth beneath the host's highest atom, in Å", "methods_and_checks": ["Each value is from one trajectory of a neutral atom into a slab at rest, by Born–Oppenheimer dynamics in VASP in the functional that is named. It hasn't been checked against measurements."], "members": [{"member": "a point 0.1 Å from the highest Si atom", "note": "Its own record lists a doubt.", "r²SCAN": -0.39}, {"member": "point 1 of an evenly scattered sequence", "note": "Its own record lists a doubt.", "r²SCAN": -0.2}]}, {"quantity": "the greatest kinetic energy of any of the slab's atoms, in eV", "methods_and_checks": ["Each value is from one trajectory of a neutral atom into a slab at rest, by Born–Oppenheimer dynamics in VASP in the functional that is named. It hasn't been checked against measurements."], "members": [{"member": "a point 0.1 Å from the highest Si atom", "note": "Its own record lists a doubt.", "r²SCAN": 9.59}, {"member": "point 1 of an evenly scattered sequence", "note": "Its own record lists a doubt.", "r²SCAN": 7.68}]}, {"quantity": "the potential energy at the step with the greatest force on the projectile, in eV", "methods_and_checks": ["Single points in VASP on structures from one r²SCAN trajectory for each member, counted from the slab at rest and the projectile far away. All the methods share those structures, and what an impact leaves is partly chance, so their agreement doesn't make a jump between members a trend. No such energy has been checked against a measurement."], "members": [{"member": "a point 0.1 Å from the highest Si atom", "note": "Its own record lists a doubt.", "r²SCAN": 7.6, "r²SCAN+rVV10": 7.47, "PBEsol": 7.06, "RPBE": 7.79}, {"member": "point 1 of an evenly scattered sequence", "note": "Its own record lists a doubt.", "r²SCAN": 5.79, "r²SCAN+rVV10": 5.71, "PBEsol": 5.35, "RPBE": 5.89}], "agreement": {"margin": 0.2, "all methods": {"on_each_member's_sign": {"agree": 2, "disagree": 0}, "on_each_pair's_order": {"agree": 1, "disagree": 0}}, "r²SCAN+rVV10 against r²SCAN": {"on_each_member's_sign": {"agree": 2, "disagree": 0}, "on_each_pair's_order": {"agree": 1, "disagree": 0}, "mean_difference": -0.105, "mean_absolute_difference_as_percent_of_the_mean_size": 1.6, "mean_absolute_difference_in_changes_between_members_as_percent_of_their_mean_size": 2.8}, "PBEsol against r²SCAN": {"on_each_member's_sign": {"agree": 2, "disagree": 0}, "on_each_pair's_order": {"agree": 1, "disagree": 0}, "mean_difference": -0.49, "mean_absolute_difference_as_percent_of_the_mean_size": 7.3, "mean_absolute_difference_in_changes_between_members_as_percent_of_their_mean_size": 5.5}, "RPBE against r²SCAN": {"on_each_member's_sign": {"agree": 2, "disagree": 0}, "on_each_pair's_order": {"agree": 1, "disagree": 0}, "mean_difference": 0.145, "mean_absolute_difference_as_percent_of_the_mean_size": 2.2, "mean_absolute_difference_in_changes_between_members_as_percent_of_their_mean_size": 5.0}}}]}